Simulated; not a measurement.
{"formula": "Mg3TiPd2", "space_group": "Fd-3m", "property": "orbital make-up of the electronic states", "method": {"name": "r²SCAN, with Löwdin's projections of the states", "program": "our DFT code", "known_error": "In our tests on 61 crystals, our DFT code and VASP agreed within 0.05 eV on a centre and 1 point on a share nine times in ten, but another choice of orbitals often changes a share by 10 to 60% of itself, and typically moves a centre by 0.1 eV, or by 0.3 for an early metal's d and 0.7 for a metal's p."}, "notes": ["Our DFT code projects the states on free atoms' orbitals, made orthogonal by Löwdin's method, and our own script averages over energy, so counts and shares are approximate.", "A shell's centre is the mean energy of the middle 80% of its filled states, over all its element's atoms, and its marks are the means around their 10% and 90% points. Its count includes its share of the bonds, so a formally empty shell has one too.", "Energies are from the Fermi level, and states are counted down to −12 eV, or −17 for Ti 3d. A shell may have gaps between its marks, so its centre is a mean and needn't be a level. Weight in a distant band can pull a mark far out, and the centre too.", "Densities of states are of both spins, and are converged to about 5%, except beside narrow peaks and in dips. Those at the Fermi level are averaged over about 0.1 eV, so beside a steep edge they take in its tail."], "caution": "Some of these results are doubtful; see the notes after them.", "structure": {"origin_choice": 2, "cell": {"a": 11.988}, "sites": [["Mg", "48f", 0.4323, 0.125, 0.125], ["Ti", "16c", 0, 0, 0], ["Pd", "32e", 0.212, 0.212, 0.212]], "relaxed_in": "r²SCAN", "starting_structure": "a guess, made by putting other elements into another crystal's structure, and relaxing or resizing it with learned potentials"}, "values": {"filled_shells": {"Ti 3d": {"electrons_per_atom": 3.0, "centre_eV": -1.95, "lower_mark_eV": -4.6, "upper_mark_eV": -0.2}, "Pd 4d": {"electrons_per_atom": 9.4, "centre_eV": -3.64, "lower_mark_eV": -4.7, "upper_mark_eV": -2.5}}, "states_at_the_fermi_level_per_eV_per_atom": 0.54, "mean_states_per_eV_per_atom_in_ranges_from_the_fermi_level": {"−1.5 to 0 eV": 0.49, "−0.3 to 0 eV": 0.65, "0 to 0.3 eV": 0.42, "0 to 1.5 eV": 0.67}, "shares_at_the_fermi_level_percent": {"Ti 3d": 45, "Pd 4d": 10, "the rest": 45}, "states_at_the_fermi_level_per_eV_per_atom_of_its_element": {"Ti 3d": 1.47, "Pd 4d": 0.17}}, "ground_state": {"method": "r²SCAN", "program": "our DFT code", "energy_above_hull_meV_per_atom": 12, "magnetic_order": "none"}, "notes_on_the_results": {"notes": ["Within 1.5 eV of the Fermi level the density of states, per eV and atom and averaged over about 0.1 eV, is highest (1.44) at +1.25 eV. It stays above half of that from +1.02 to +1.43 eV. Within 1.5 eV of the Fermi level it is lowest (0.28) at +0.40 eV.", "The rest of the states lies in shells that aren't named, such as most elements' outer s, or in no orbital, as between the atoms. At the Fermi level it is so large that the named shells are a poor description. Most metals' empty p shells aren't projected on, so their neighbours' counts and shares take in part of that weight."]}, "run_times": {"this_property": ["Our DFT code, r²SCAN single point with density of states (24 atoms, 5×5×5 k-mesh, 10×10×10 k-mesh for the density of states): 34 s on 16 vCPUs (Intel Xeon)."]}}